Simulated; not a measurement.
{"film": "amorphous In–Ga–Zn oxide (In:Ga:Zn = 3:2:1)", "defect": "one H in an oxygen vacancy", "series": "Single H atoms in oxygen vacancies in amorphous In–Ga–Zn oxide (In:Ga:Zn = 3:2:1), from site to site", "method": "Plane-wave PAW DFT in our DFT code, at the one k-point (¼, ¼, ¼) and at the film's own fixed lattice. r²SCAN found the structures, with the middle of a smooth cutoff at 330 eV in the searches and then at 540 eV. HSE06, DD-PBE0 and HISS are single points at those structures, at 510 eV. DD-PBE0 has 1/ε∞ = 0.267 of exact exchange, by the film's calculated ε∞, and HISS is a double range-separated hybrid. An even number of electrons was relaxed without spin, and then tested for a lower magnetic state in r²SCAN, but in the hybrids only at saddles with a narrow gap. \"HSE06, relaxed\" is no single point, but has each structure converged again in HSE06. At each charge DFT relaxed starting structures about the site, and for a full shell that stayed there a learned potential proposed more. The lowest form at the site was taken, which needn't be the lowest in the cell. Where hops were searched, it then settled, step by step, into any lower minimum that it reaches with its electrons kept, either over less than 0.2 eV or, if that minimum is no hop away, by a way no higher than its lowest hop. Values are for the settled form unless they say otherwise. Only forms with the H on metal were searched, and a hydroxyl beside trapped electrons may lie lower. Further electrons count as the defect's if a metal within 4.2 Å of the H has a good share of them, so their trap may be a new bond beside it. Some starts at −1 moved metals or an O by 1 to 3 Å to make room for one, and how fast such a form arises is unknown. The learned potential followed up only the first round of those starts, and only where that gave a new or lower form. A hop moves an O or H by over 1.5 Å to another site, or changes what an H is bonded to. It keeps any trapped electrons at every minimum and saddle on its way, and in r²SCAN has a barrier back of at least 0.15 eV. Its barrier is r²SCAN's highest saddle over the start, with no zero-point energy or correction for images. Where it has several, those within 0.1 eV of that one were tested too, and some lower ones, as where its prefactor is large. Its rate adds the waiting time over any of them that lengthens the wait by a quarter or more in some method. An untested one may still be the slowest. A rate is along that one way, and counts no time in any minimum but the start. A hop's end may fall further. A single hop may be undone, so these aren't the activation energies of diffusion. Climbing-image nudged elastic bands (NEBs) ran towards the likeliest neighbouring minima. A saddle was sought at each hump, and any that converged was relaxed down both sides, until saddles, or NEBs with no hump, joined the two ends, or a few rounds had run. The lowest hops found are given, with each sort of end in turn. Rates are from harmonic transition-state theory with quantum modes and no thermal expansion, times Skodje and Truhlar's tunnelling factor for a parabolic barrier. A prefactor is one saddle's rate divided by exp(−barrier/kT), so it includes the zero-point energy, which the barrier leaves out. Every method's rate has r²SCAN's prefactor, in which any other mode within 15 cm⁻¹ of zero counts as 15. The modes are the whole cell's, at the lower cutoff. Structures and charges are r²SCAN's. In, Ga and Zn count as bonded to O within 2.65, 2.35 and 2.5 Å, and to H within 2.45, 2.2 and 2.25. A bond to O is broken or made if it passes that by 0.15 Å on both sides. Coordinates are in Å from the O, the vacant site, the H or the middle of two H.", "film's_making": "The film is modelled by 8 cubic, periodic and stoichiometric cells of 174 atoms, with no surface and no hydrogen of their own. A learned potential cooled each from a melt, at 10 K/ps from 1,900 to 700 K, at no pressure. r²SCAN relaxed the cells to zero pressure, though a cube keeps a shear stress of about 1 GPa, and aged them: it put a vacancy (neutral, and +2) or a proton at each O, or a hydride beside each metal atom, relaxed, undid that and relaxed again, and kept any form that was over 0.04 eV lower with no O–O or metal–metal bond. A wider search can still find lower ones. A sputtered or ALD film isn't made so, and its structure may differ.", "known_errors": "At 34 sites r²SCAN's search was repeated with twice the effort and another seed. Of their 50 lowest barriers, 37 stayed within 0.05 eV. The rest moved by a median of 24%, and three several-fold, mostly as the defect began in another form. At the full cutoff and with opposite finite differences, 12 hops' r²SCAN prefactors moved by 0.08 of a decade (root mean square; 20%), but the harmonic approximation itself wasn't tested. Converged again in cells eight times as large, in r²SCAN at the lower cutoff, 61 barriers moved by 0.10 eV (root mean square; 12% of their mean), and most where the defect rearranges the film widely. Nine more had saddles whose filled level lay over r²SCAN's conduction edge or within 0.3 eV of it, and at least four of those ionised. Even with their electrons kept at the defect, the nine fell by 25% on average (17% in HSE06 at those structures), and two by over 75%. At the same structures, 31 r²SCAN barriers differed in VASP by 0.05 eV (root mean square; 6%). Against the RPA at the same structures, 36 barriers of defects with H were on average 12% lower in r²SCAN, and 7 to 8% in HSE06 and DD-PBE0, while HISS's scattered by 12%. For 24 of bare vacancies, the root mean square difference was 5% in HSE06 and DD-PBE0, 10% in r²SCAN and 14% in HISS.", "lab_check": "We found no measured barrier or rate that is known to be this defect's, so these values are unchecked. Models of films' anneals and transistors' drift that were built on like calculations have missed their tests against measurements.", "cell": {"atoms": "In36 Ga24 Zn12 O102", "side_Å": 13.07, "film's_density_g/cm³": 6.15}, "site": "cell 1, site 157 (In2GaZn), an O that was chosen at random, apart from its cell's others", "charges": [{"charge": "+1", "start": {"vacant_O_site_in_the_perfect_film": {"its_metals_(and_how_many_O_each_has)": "Ga at 1.88 Å (4 O), Zn at 1.98 Å (4 O), In at 2.36 Å (5 O), In at 2.58 Å (5 O)", "Bader_charge_e": -1.29, "electron's_potential_energy_over_the_mean_at_O_eV": -0.31}, "hydrogen_is": "H on metal", "hydrogen": [{"nearest_O_Å": 2.812, "its_metals": "Ga at 1.60 Å (3 O)", "Bader_charge_e": -0.45}]}, "search": "36 relaxations at neighbouring places, 22 NEBs and 25 saddles", "ionising": "It can give electrons to the conduction band, as it becomes a hydroxyl. In r²SCAN the lowest such way found has its top 1.90 eV over the start. That is only an upper bound, and has no rate, since the band lies well over its true edge at this k-point.", "hops": [{"hop": "the O about the H rearrange", "saddles_on_the_way": 1, "H_moves_Å": [0.99], "film's_change": {"furthest_move": "O by 1.98 Å", "move_over_0.5_Å": "2 O and 1 Ga", "bonds_broken": "1 In–O and 1 Zn–O", "bonds_made": "1 Zn–O"}, "saddle": {"its_unstable_mode_moves_most": "O", "hydrogen": [{"nearest_O_Å": 2.672, "its_metals": "Ga at 1.72 Å (3 O), Zn at 2.11 Å (4 O), In at 2.30 Å (4 O)", "Bader_charge_e": -0.49}], "moving_O's_metals": "Ga at 1.77 Å (3 O), Zn at 1.88 Å (4 O)", "atoms_within_3.5_Å_of_the_moving_O_xyz": "O 0.00 0.00 0.00; Ga -0.29 -1.38 1.07; Zn 0.53 1.11 -1.43; H 1.01 -2.40 0.59; Zn 1.75 -1.62 -1.22; O -2.04 -1.90 0.54; O 1.23 -0.35 -2.59; O -0.24 2.81 -0.96; In -2.89 1.32 -0.11; O -0.66 -1.34 2.86; O 2.26 2.19 -0.87; O -0.29 -2.63 -1.94; O -2.22 1.64 1.90; O 3.38 -0.62 -0.41", "imaginary_wavenumber_cm⁻¹": 181}, "end": {"hydrogen_is": "H on metal", "hydrogen": [{"nearest_O_Å": 2.391, "its_metals": "Ga at 1.67 Å (3 O), In at 1.96 Å (4 O)", "Bader_charge_e": -0.47}]}, "end_over_the_start_eV": {"r²SCAN": 0.25, "HSE06": 0.32, "DD-PBE0": 0.34, "HISS": 0.48, "HSE06, relaxed": 0.32}, "barrier_eV": {"r²SCAN": 0.77, "HSE06": 0.86, "DD-PBE0": 0.88, "HISS": 1.04, "HSE06, relaxed": 0.85}, "barrier's_range_across_methods": {"eV": 0.27, "percent_of_their_mean": 31}, "repeats": [{"method": "Exact exchange with RPA correlation in our DFT code, on r²SCAN's orbitals, with a screening cutoff of 200 eV and at the same k-point and structures. The program warns of so coarse a mesh, but in one InGaZnO₄ cell a 2×2×2 one moved a level and two barriers by under 0.01 eV (about 1% of a barrier).", "barrier_eV": 0.88}], "zero-point_change_eV": -0.06, "rates": {"100 °C": {"prefactor_THz": 57.0, "log10_of_the_rate_per_second": {"r²SCAN": 3.4, "HSE06": 2.2, "DD-PBE0": 1.9, "HISS": -0.3, "HSE06, relaxed": 2.3}, "range_in_decades": 3.7, "H's_rate_over_D's": 1.2}, "250 °C": {"prefactor_THz": 41.0, "log10_of_the_rate_per_second": {"r²SCAN": 6.2, "HSE06": 5.4, "DD-PBE0": 5.1, "HISS": 3.6, "HSE06, relaxed": 5.5}, "range_in_decades": 2.6, "H's_rate_over_D's": 1.1}, "400 °C": {"prefactor_THz": 36.0, "log10_of_the_rate_per_second": {"r²SCAN": 7.8, "HSE06": 7.1, "DD-PBE0": 7.0, "HISS": 5.7, "HSE06, relaxed": 7.2}, "range_in_decades": 2.0, "H's_rate_over_D's": 1.1}}}, {"hop": "from H on metal to a hydroxyl", "saddles_on_the_way": 1, "H_moves_Å": [2.61], "film's_change": {"furthest_move": "Zn by 0.88 Å", "move_over_0.5_Å": "1 Zn", "bonds_broken": "1 Zn–O"}, "saddle": {"its_unstable_mode_moves_most": "H", "hydrogen": [{"nearest_O_Å": 1.427, "next_O_Å": 2.51, "between_those_O_Å": 3.22, "nearest_O's_metals": "In at 2.06 Å (5 O), In at 2.13 Å (6 O), In at 2.51 Å (6 O)", "its_metals": "Ga at 1.79 Å (3 O)", "Bader_charge_e": 0.05}], "atoms_within_3.5_Å_of_the_moving_H_xyz": "H 0.00 0.00 0.00; O 0.92 0.20 1.07; Ga -1.61 0.15 -0.76; O -2.29 -0.09 1.04; In 2.34 1.03 -0.17; In 1.20 -1.64 2.10; O -0.68 -2.54 1.48; O -2.06 1.66 -1.82; O 2.27 0.68 -2.20; O 1.68 -2.85 0.26; In -0.18 -3.37 -0.47; O 1.86 2.84 0.61", "imaginary_wavenumber_cm⁻¹": 1286}, "end": {"hydrogen_is": "a hydroxyl", "hydrogen": [{"nearest_O_Å": 1.018, "next_O_Å": 1.64, "between_those_O_Å": 2.65, "nearest_O's_metals": "In at 2.12 Å (5 O), In at 2.17 Å (6 O), In at 2.45 Å (6 O)", "Bader_charge_e": 0.63}], "trapped_electrons": {"of_the_highest_filled_level": "Ga with 3 O has 22% (and gains 0.70 e), Zn with 4 O has 19% (and gains 0.41 e)", "closest_of_those_metals": "Ga–Zn at 2.67 Å, against 3.25 in the perfect film"}}, "end_over_the_start_eV": {"r²SCAN": -0.18, "HSE06": -0.19, "DD-PBE0": -0.15, "HISS": 0.06, "HSE06, relaxed": -0.19}, "barrier_eV": {"r²SCAN": 1.3, "HSE06": 1.39, "DD-PBE0": 1.43, "HISS": 1.66, "HSE06, relaxed": 1.38}, "barrier's_range_across_methods": {"eV": 0.36, "percent_of_their_mean": 25}, "zero-point_change_eV": -0.08, "rates": {"100 °C": {"prefactor_THz": 470.0, "log10_of_the_rate_per_second": {"r²SCAN": -2.9, "HSE06": -4.1, "DD-PBE0": -4.6, "HISS": -7.8, "HSE06, relaxed": -4.0}, "range_in_decades": 4.9, "H's_rate_over_D's": 4.0}, "250 °C": {"prefactor_THz": 140.0, "log10_of_the_rate_per_second": {"r²SCAN": 1.6, "HSE06": 0.8, "DD-PBE0": 0.4, "HISS": -1.8, "HSE06, relaxed": 0.8}, "range_in_decades": 3.5, "H's_rate_over_D's": 2.2}, "400 °C": {"prefactor_THz": 91.0, "log10_of_the_rate_per_second": {"r²SCAN": 4.2, "HSE06": 3.6, "DD-PBE0": 3.3, "HISS": 1.5, "HSE06, relaxed": 3.6}, "range_in_decades": 2.7, "H's_rate_over_D's": 1.8}}}, {"hop": "from H on metal to a hydroxyl", "saddles_on_the_way": 1, "H_moves_Å": [1.92], "film's_change": {"furthest_move": "In by 0.22 Å"}, "saddle": {"its_unstable_mode_moves_most": "H", "hydrogen": [{"nearest_O_Å": 1.321, "next_O_Å": 2.69, "between_those_O_Å": 3.07, "nearest_O's_metals": "Ga at 1.96 Å (4 O), In at 2.14 Å (5 O), In at 2.24 Å (5 O)", "its_metals": "Ga at 1.90 Å (3 O)", "Bader_charge_e": 0.06}], "atoms_within_3.5_Å_of_the_moving_H_xyz": "H 0.00 0.00 0.00; O -0.51 -0.46 -1.13; Ga -0.64 0.90 1.56; Zn 2.08 0.65 -0.85; In -2.03 -1.49 -0.04; O -2.41 0.23 1.19; Ga 0.64 -1.86 -1.87; O -1.02 2.50 0.62; O 0.98 1.86 -1.82; In -0.91 1.20 -2.59; O 2.31 -1.14 -1.55; O -1.11 -2.24 1.69; O 0.51 -3.07 -0.50; Zn 0.26 3.23 -0.58; In 0.88 -2.44 2.04", "imaginary_wavenumber_cm⁻¹": 1377}, "end": {"hydrogen_is": "a hydroxyl", "hydrogen": [{"nearest_O_Å": 0.996, "next_O_Å": 2.55, "between_those_O_Å": 2.84, "nearest_O's_metals": "Ga at 2.02 Å (4 O), In at 2.17 Å (5 O), In at 2.29 Å (5 O)", "Bader_charge_e": 0.5}], "trapped_electrons": {"of_the_highest_filled_level": "Ga with 3 O has 26% (and gains 0.86 e), Zn with 4 O has 4% (and gains 0.10 e)", "closest_of_those_metals": "Ga–Zn at 3.68 Å, against 3.25 in the perfect film"}}, "end_over_the_start_eV": {"r²SCAN": 1.14, "HSE06": 1.16, "DD-PBE0": 1.2, "HISS": 1.43, "HSE06, relaxed": 1.15}, "barrier_eV": {"r²SCAN": 1.49, "HSE06": 1.6, "DD-PBE0": 1.64, "HISS": 1.9, "HSE06, relaxed": 1.6}, "barrier's_range_across_methods": {"eV": 0.41, "percent_of_their_mean": 25}, "zero-point_change_eV": -0.07, "rates": {"100 °C": {"prefactor_THz": 440.0, "log10_of_the_rate_per_second": {"r²SCAN": -5.5, "HSE06": -7.0, "DD-PBE0": -7.5, "HISS": -11.0, "HSE06, relaxed": -6.9}, "range_in_decades": 5.5, "H's_rate_over_D's": 4.0}, "250 °C": {"prefactor_THz": 130.0, "log10_of_the_rate_per_second": {"r²SCAN": -0.3, "HSE06": -1.3, "DD-PBE0": -1.7, "HISS": -4.2, "HSE06, relaxed": -1.3}, "range_in_decades": 3.9, "H's_rate_over_D's": 2.3}, "400 °C": {"prefactor_THz": 83.0, "log10_of_the_rate_per_second": {"r²SCAN": 2.7, "HSE06": 1.9, "DD-PBE0": 1.6, "HISS": -0.3, "HSE06, relaxed": 2.0}, "range_in_decades": 3.0, "H's_rate_over_D's": 1.9}}}]}], "note_on_the_runs": "A run of rough relaxations has up to four, with the time of all and the steps of the longest.", "run_times": ["rough r²SCAN relaxations of a search, in our DFT code, 9 runs (174 atoms): 285 to 692 s each on 8 vCPUs (AMD EPYC, Intel Xeon).", "rough r²SCAN bands, with their saddles and descents, in our DFT code, 22 runs (174 atoms): 146 to 1,662 s each on 8 vCPUs (AMD EPYC, Intel Xeon).", "r²SCAN saddle search and single point, in our DFT code, 4 runs (174 atoms): 212 to 246 s each on 8 vCPUs (AMD EPYC).", "single points in HSE06, DD-PBE0, HISS, with the search for lower states, in our DFT code, 6 runs (174 atoms): 38 to 41 s each on one H200.", "HSE06 saddle search and single point, in our DFT code, 3 runs (174 atoms): 26 to 31 s each on one H200.", "r²SCAN relaxation and single point, in our DFT code, 3 runs (174 atoms): 166 to 180 s each on 8 vCPUs (AMD EPYC).", "HSE06 relaxation and single point, in our DFT code, 3 runs (174 atoms): 22 to 38 s each on one H200.", "the whole cell's rough r²SCAN force constants, by finite differences, in our DFT code, 4 runs (174 atoms): 167 to 191 s each on one H200.", "single point with r²SCAN, then the RPA, in our DFT code, 2 runs (174 atoms): 92 to 95 s each on one H200."]}